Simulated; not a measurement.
{"formula": "LiBaLuO3", "space_group": "Cmcm", "property": "band gap", "method": {"name": "HSE06, without phonons or spin–orbit coupling, but for the values that name the coupling", "program": "dft", "known_error": "In our tests on crystals other than halides to which it gave 4 to 6 eV, HSE06 missed 14 measured band gaps by 0.4 eV on average, nearly always too narrow, and 28 edges of absorption by as much, either way."}, "notes": ["The change that spin–orbit coupling makes to the gap is from HSE06 made self-consistent with it.", "Coordinates of k are in the reciprocal axes of the conventional cell."], "structure": {"cell": {"a": 3.438, "b": 11.535, "c": 8.516}, "sites": [["Li", "4c", 0, 0.4668, 0.25], ["Ba", "4c", 0, 0.7391, 0.25], ["Lu", "4a", 0, 0, 0], ["O", "4c", 0, 0.0531, 0.25], ["O", "8f", 0, 0.381, 0.0619]], "relaxed_in": "r²SCAN", "starting_structure": "a guess, made by putting other elements into another crystal's structure, and relaxing or resizing it with learned potentials"}, "values": {"band_gap_eV": 4.39, "gap_type": "indirect", "valence_top_at": "Γ", "conduction_bottom_at": "zone-boundary point k = (0, 1, 0)", "least_direct_gap_eV": 4.59, "least_direct_gap_at": "zone-boundary point k = (0, 1, 0)", "band_gap_with_spin_orbit_eV": 4.36, "least_direct_gap_with_spin_orbit_eV": 4.55}, "ground_state": {"method": "r²SCAN", "program": "dft", "energy_above_hull_meV_per_atom": 0, "band_gap_eV": 3.28, "magnetic_order": "none"}, "run_times": {"this_property": ["HSE06 single point with band energies (12 atoms, 48 k-points, bands at 1 k-point): 13 s on 16 vCPUs (AMD EPYC).", "r²SCAN+SOC single point with band energies (12 atoms, 48 k-points, with a search for the band edges over many further k-points): 6 s on 16 vCPUs (AMD EPYC).", "HSE06+SOC single point (12 atoms, 48 k-points): 1.7 min on 16 vCPUs (Intel Xeon).", "Together these used 32 vCPU-minutes."]}}